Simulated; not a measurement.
{"formula": "Ba2(PO4)Br", "space_group": "P2_1/c", "property": "orbital make-up of the electronic states", "method": {"name": "r²SCAN, with Löwdin's projections of the states", "program": "our DFT code", "known_error": "In our tests on 61 crystals, our DFT code and VASP agreed within 0.05 eV on a centre and 1 point on a share nine times in ten, but another choice of orbitals often changes a share by 10 to 60% of itself, and typically moves a centre by 0.1 eV, or by 0.3 for an early metal's d and 0.7 for a metal's p."}, "notes": ["Our DFT code projects the states on free atoms' orbitals, made orthogonal by Löwdin's method, and our own script averages over energy, so counts and shares are approximate.", "A shell's centre is the mean energy of the middle 80% of its filled states, over all its element's atoms, and its marks are the means around their 10% and 90% points. Its count includes its share of the bonds, so a formally empty shell has one too.", "What a shell has below the lowest energy that is counted, as in the 2s bands of N, O and F, is left out, so its count can be short.", "Energies are from the valence-band top, and states are counted down to −12 eV, or −17 for Ba 5p. A shell may have gaps between its marks, so its centre is a mean and needn't be a level. Weight in a distant band can pull a mark far out, and the centre too.", "The shares of the highest filled and the lowest empty state are means over any states that are degenerate with them. Those within 0.3 eV can differ, since a flatter band nearby can outweigh that state.", "The empty d shell of Ba is projected on for the shares, and not for the counts.", "The d shell of Ba is wide enough to take in part of the neighbours' states, so its weight in the filled states can be too high.", "These states are calculated without spin–orbit coupling, which would split Ba 5p and Br 4p.", "The remaining notes are on the crystal's structure and ground state.", "The gap in r²SCAN is typically 20 to 30% too narrow, by our tests."], "caution": "Some of these results are doubtful; see the notes after them.", "structure": {"cell": {"a": 9.264, "b": 9.202, "c": 8.898, "beta": 114.35}, "sites": [["Ba", "4e", 0.1647, 0.1928, 0.0499], ["Ba", "4e", 0.2626, 0.6713, 0.9668], ["P", "4e", 0.0405, 0.5559, 0.2405], ["O", "4e", 0.0703, 0.1034, 0.7114], ["O", "4e", 0.1005, 0.583, 0.4285], ["O", "4e", 0.1236, 0.6662, 0.1723], ["O", "4e", 0.1411, 0.0843, 0.3403], ["Br", "4e", 0.497, 0.5904, 0.7655]], "relaxed_in": "r²SCAN", "starting_structure": "a guess, made by putting other elements into another crystal's structure, and relaxing or resizing it with learned potentials"}, "values": {"filled_shells": {"Ba 5p": {"electrons_per_atom": 5.9, "centre_eV": -10.25, "lower_mark_eV": -10.4, "upper_mark_eV": -9.3}, "P 3p": {"electrons_per_atom": 1.0, "centre_eV": -4.32, "lower_mark_eV": -4.6, "upper_mark_eV": -3.1}, "O 2p": {"electrons_per_atom": 5.2, "centre_eV": -2.04, "lower_mark_eV": -5.1, "upper_mark_eV": -0.2}, "Br 4p": {"electrons_per_atom": 5.8, "centre_eV": -0.87, "lower_mark_eV": -1.3, "upper_mark_eV": -0.6}}, "shares_within_0.3_eV_of_the_valence_band_top_percent": {"O 2p": 92, "Br 4p": 4, "Ba 5d": 2, "the rest": 2}, "shares_within_0.3_eV_of_the_conduction_band_bottom_percent": {"Ba 5d": 23, "O 2p": 1, "Br 4p": 1, "the rest": 75}, "shares_of_the_highest_filled_state_percent": {"O 2p": 93, "Br 4p": 4, "Ba 5d": 1, "the rest": 2}, "shares_of_the_lowest_empty_state_percent": {"Ba 5d": 18, "O 2p": 1, "the rest": 81}}, "ground_state": {"method": "r²SCAN", "program": "our DFT code", "energy_above_hull_meV_per_atom": 0, "magnetic_order": "none"}, "notes_on_the_results": {"notes": ["The highest energy at which Ba 5p holds most of the states is −9.95 eV, and the next band begins 3.30 eV above that.", "The rest of the states lies in shells that aren't named, such as most elements' outer s, or in no orbital, as between the atoms. At the conduction-band bottom it is so large that the named shells are a poor description. Most metals' empty p shells aren't projected on, so their neighbours' counts and shares take in part of that weight."]}, "run_times": {"this_property": ["Our DFT code, r²SCAN single point with density of states, 2 runs (32 atoms, 3×3×3 k-mesh, 294-point k-mesh for the density of states): 4.1 to 4.4 min each on 16 vCPUs (Intel Xeon).", "Of these, the runs added for the analysis of the shells (methods run: r²SCAN) used 71 vCPU-minutes.", "Of these, the runs added for the analysis of the band edges (methods run: r²SCAN) used 65 vCPU-minutes.", "A calculation may also rest on runs that weren't added for it."]}}